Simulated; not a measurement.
{"formula": "BaSiB2Se6", "space_group": "P1", "property": "Raman spectrum", "method": {"name": "harmonic modes at Γ, from force constants, Born charges and Raman tensors by perturbation theory in r²SCAN, with Placzek's formula for a powder's areas at 532 nm and 300 K, off resonance", "program": "The DFT code, with our own scripts for the modes, their symmetries and their areas", "known_error": "In our tests on 40 insulators, half of 110 measured Raman lines were met within 1.4%, and nine in ten within 7%; the line of largest area was the one that is measured strongest in 8 of 10 crystals (whose spectra we took from memory), and no efficiency was set against a measured one."}, "notes": ["Strongest means of largest area. Widths aren't calculated, and a narrow line may stand taller.", "Only a few kinds of bond are examined in naming a mode's motion, so it may also stretch others.", "Stability away from Γ wasn't calculated.", "The remaining notes are on the crystal's structure and ground state.", "The gap in r²SCAN is typically 20 to 30% too narrow, by our tests."], "caution": "Some of these results are doubtful; see the notes after them.", "structure": {"cell": {"a": 6.141, "b": 6.246, "c": 6.328, "alpha": 102.12, "beta": 98.9, "gamma": 100.71}, "sites": [["Ba", "1a", 0, 0, 0], ["Si", "1a", 0.4552, 0.2033, 0.5976], ["B", "1a", 0.1884, 0.609, 0.4348], ["B", "1a", 0.6118, 0.468, 0.195], ["Se", "1a", 0.1268, 0.3177, 0.5481], ["Se", "1a", 0.3087, 0.5653, 0.1497], ["Se", "1a", 0.3971, 0.8675, 0.696], ["Se", "1a", 0.5681, 0.1563, 0.2666], ["Se", "1a", 0.7277, 0.4254, 0.895], ["Se", "1a", 0.8834, 0.7137, 0.3986]], "relaxed_in": "r²SCAN", "starting_structure": "a guess, made by putting other elements into another crystal's structure, and relaxing or resizing it with learned potentials"}, "values": {"lines_allowed_by_symmetry": 27, "strongest_line_cm-1": 226, "strongest_line_percent_of_area": 16, "strongest_line_efficiency_1e-9_per_cm_per_sr": 600, "total_efficiency_1e-9_per_cm_per_sr": 3700, "lines": [{"frequency_cm-1": 60, "symmetry": "A", "area_percent_of_strongest": 19, "kinetic_energy_and_motion": "Ba 69%, Se 28%"}, {"frequency_cm-1": 67, "symmetry": "A", "area_percent_of_strongest": 8, "kinetic_energy_and_motion": "Ba 76%, Se 22%"}, {"frequency_cm-1": 70, "symmetry": "A", "area_percent_of_strongest": 7, "kinetic_energy_and_motion": "Ba 68%, Se 29%"}, {"frequency_cm-1": 100, "symmetry": "A", "area_percent_of_strongest": 28, "kinetic_energy_and_motion": "Se 93%"}, {"frequency_cm-1": 101, "symmetry": "A", "area_percent_of_strongest": 28, "kinetic_energy_and_motion": "Se 94%"}, {"frequency_cm-1": 108, "symmetry": "A", "area_percent_of_strongest": 32, "kinetic_energy_and_motion": "Se 89%"}, {"frequency_cm-1": 113, "symmetry": "A", "area_percent_of_strongest": 7, "kinetic_energy_and_motion": "Se 96%"}, {"frequency_cm-1": 114, "symmetry": "A", "area_percent_of_strongest": 7, "kinetic_energy_and_motion": "Se 95%"}, {"frequency_cm-1": 133, "symmetry": "A", "area_percent_of_strongest": 27, "kinetic_energy_and_motion": "Se 90%"}, {"frequency_cm-1": 157, "symmetry": "A", "area_percent_of_strongest": 47, "kinetic_energy_and_motion": "Se 95%"}, {"frequency_cm-1": 161, "symmetry": "A", "area_percent_of_strongest": 23, "kinetic_energy_and_motion": "Se 90%"}, {"frequency_cm-1": 164, "symmetry": "A", "area_percent_of_strongest": 17, "kinetic_energy_and_motion": "Se 94%"}, {"frequency_cm-1": 177, "symmetry": "A", "area_percent_of_strongest": 41, "kinetic_energy_and_motion": "Se 92%"}, {"frequency_cm-1": 185, "symmetry": "A", "area_percent_of_strongest": 29, "kinetic_energy_and_motion": "Se 95%"}, {"frequency_cm-1": 192, "symmetry": "A", "area_percent_of_strongest": 55, "kinetic_energy_and_motion": "Se 97%"}, {"frequency_cm-1": 226, "symmetry": "A", "area_percent_of_strongest": 100, "kinetic_energy_and_motion": "Se 99%"}, {"frequency_cm-1": 233, "symmetry": "A", "area_percent_of_strongest": 47, "kinetic_energy_and_motion": "Se 100%"}, {"frequency_cm-1": 236, "symmetry": "A", "area_percent_of_strongest": 24, "kinetic_energy_and_motion": "Se 99%"}, {"frequency_cm-1": 388, "symmetry": "A", "area_percent_of_strongest": 7, "kinetic_energy_and_motion": "Si 79%, Se 18%"}, {"frequency_cm-1": 410, "symmetry": "A", "area_percent_of_strongest": 2, "kinetic_energy_and_motion": "Si 79%, Se 17%"}, {"frequency_cm-1": 422, "symmetry": "A", "area_percent_of_strongest": 7, "kinetic_energy_and_motion": "Si 69%, Se 18%"}, {"frequency_cm-1": 513, "symmetry": "A", "area_percent_of_strongest": 18, "kinetic_energy_and_motion": "B 87%; stretches B–Se"}, {"frequency_cm-1": 517, "symmetry": "A", "area_percent_of_strongest": 19, "kinetic_energy_and_motion": "B 90%; stretches B–Se"}, {"frequency_cm-1": 545, "symmetry": "A", "area_percent_of_strongest": 5, "kinetic_energy_and_motion": "B 90%; stretches B–Se"}, {"frequency_cm-1": 566, "symmetry": "A", "area_percent_of_strongest": 6, "kinetic_energy_and_motion": "B 92%; stretches B–Se"}, {"frequency_cm-1": 594, "symmetry": "A", "area_percent_of_strongest": 9, "kinetic_energy_and_motion": "B 92%; stretches B–Se"}, {"frequency_cm-1": 625, "symmetry": "A", "area_percent_of_strongest": 2, "kinetic_energy_and_motion": "B 95%; stretches B–Se"}], "optical_modes_by_where_symmetry_allows_them": {"Raman and infrared": "27A"}, "mean_electronic_permittivity": 6.35}, "ground_state": {"method": "r²SCAN", "program": "dft", "energy_above_hull_meV_per_atom": 10, "magnetic_order": "none"}, "notes_on_the_results": {"notes": ["In the vibration at 226 cm⁻¹, with the largest move of an atom taken as 0.1 Å, the first-order changes of length include −0.05 to +0.06 Å for B–Se (2.04 to 2.11 Å long, and changing most at 2.11), +0.01 to +0.05 Å for Si–Se (2.26 to 2.31 Å long, and changing most at 2.31) and −0.08 to +0.02 Å for Ba–Se (3.44 to 3.90 Å long, and changing most at 3.53).", "For the three strongest lines, the sites with at least 15% of the kinetic energy are: Se2 (31%), Se1 (24%) and Se4 (24%) in the A line at 226 cm⁻¹; Se6 (35%), Se3 (24%) and Se2 (16%) in the A line at 192 cm⁻¹; Se4 (26%), Se1 (21%), Se6 (18%) and Se5 (17%) in the A line at 233 cm⁻¹. An element's sites are numbered in the structure's order.", "With a least direct gap of only 2.78 eV in r²SCAN, the Raman strengths are rough, and in our test a gap of 1.2 eV gave ZnO the wrong strongest line. They grow fast as a gap narrows, so any error in the gap shows in them, and a laser of 2.33 eV that is near the real gap, or above it, gives other strengths, by resonance.", "Polar modes are given at their transverse frequencies, with only the Raman area that is scattered within about 15 cm⁻¹ of those. Their longitudinal and oblique waves scatter at other frequencies, up to 630 cm⁻¹, and are left out of the lines, the total and the shares."]}, "run_times": {"this_property": ["r²SCAN DFPT Γ-point phonons, permittivity and Born charges with their ground state (10 atoms, 96 k-points, further k-points of its own for the field's response): 90 s on 16 vCPUs (Intel Xeon).", "r²SCAN DFPT Raman tensors and χ⁽²⁾ with their ground state (10 atoms, 4×4×4 k-mesh, further k-points of its own for the field's response): 3.7 min on 16 vCPUs (AMD EPYC).", "Together these used 83 vCPU-minutes."]}}